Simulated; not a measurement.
{"material": "NiIn", "structure_type": "space group P6/mmm", "space_group": "P6/mmm (191)", "method": "Plane-wave PAW DFT, on a perfect, fully ordered crystal. r²SCAN, PBEsol and RPBE each relaxed it at 0 K within its space group, and searched its primitive cell for a lower electronic or magnetic state. Each keeps its own lattice. The main method is r²SCAN, whose lattice and moments any further method takes, with no such search. Spin–orbit coupling is left out unless it's named. The values are thermal means at 295 K over the interpolated bands' Fermi surface, of both spins. ρλ is the resistivity times the mean free path if every state has the same path, and at equal specularity and reflection a lower one usually means that walls and grain boundaries cost less. Its mean is that of the mean conductivity. The ballistic conductance is per area of the named plane. Sheets are counted in the double-zone scheme where the space group sticks bands together. A separate HSE06 run did search for a lower state, and the doubts give its result. These values have no lab check of their own.", "conventional_cell_by_method": {"r²SCAN": {"a_A": 5.2185, "c_A": 4.3316}, "PBEsol": {"a_A": 5.1931, "c_A": 4.3103}, "RPBE": {"a_A": 5.3384, "c_A": 4.4319}}, "primitive_cell_in_r²SCAN": {"vectors_A": [[5.2185, 0.0, 0.0], [-2.6093, 4.5194, 0.0], [0.0, 0.0, 4.3316]], "fractional_sites": [["Ni", 0.5, 0.0, 0.0], ["Ni", 0.0, 0.5, 0.0], ["Ni", 0.5, 0.5, 0.0], ["In", 0.0, 0.0, 0.0], ["In", 0.3333, 0.6667, 0.5], ["In", 0.6667, 0.3333, 0.5]]}, "doubts": ["Some of these results are doubtful; see the notes after them."], "by_method": {"r²SCAN": {"rho_lambda_1e-16_ohm_m2": {"along a": 32.8, "along c": 6.08, "mean": 13.3}, "ballistic_conductance_1e15_S_m2": {"(0001)": 0.916, "(10-10)": 0.325, "(11-20)": 0.327, "(10-11)": 0.71, "mean over all planes": 0.564}, "area_of_both_spins_per_A2": 23.0, "mean_speed_1e5_m_s": 7.25, "states_per_eV_and_atom": 0.41}, "PBEsol": {"rho_lambda_1e-16_ohm_m2": {"along a": 30.3, "along c": 6.04, "mean": 12.9}, "ballistic_conductance_1e15_S_m2": {"(0001)": 0.93, "(10-10)": 0.344, "(11-20)": 0.349, "(10-11)": 0.723, "mean over all planes": 0.579}, "area_of_both_spins_per_A2": 23.6, "mean_speed_1e5_m_s": 6.88, "states_per_eV_and_atom": 0.436}, "RPBE": {"rho_lambda_1e-16_ohm_m2": {"along a": 32.8, "along c": 6.34, "mean": 13.7}, "ballistic_conductance_1e15_S_m2": {"(0001)": 0.883, "(10-10)": 0.322, "(11-20)": 0.325, "(10-11)": 0.685, "mean over all planes": 0.547}, "area_of_both_spins_per_A2": 22.3, "mean_speed_1e5_m_s": 6.48, "states_per_eV_and_atom": 0.479}, "r²SCAN with spin–orbit coupling": {"rho_lambda_1e-16_ohm_m2": {"along a": 33.4, "along c": 6.09, "mean": 13.4}, "ballistic_conductance_1e15_S_m2": {"(0001)": 0.913, "(10-10)": 0.32, "(11-20)": 0.323, "(10-11)": 0.707, "mean over all planes": 0.561}, "area_of_both_spins_per_A2": 22.9, "mean_speed_1e5_m_s": 7.1, "states_per_eV_and_atom": 0.413}, "LAK": {"rho_lambda_1e-16_ohm_m2": {"along a": 36.5, "along c": 6.09, "mean": 13.7}, "ballistic_conductance_1e15_S_m2": {"(0001)": 0.904, "(10-10)": 0.3, "(11-20)": 0.3, "(10-11)": 0.696, "mean over all planes": 0.547}, "area_of_both_spins_per_A2": 22.3, "mean_speed_1e5_m_s": 7.44, "states_per_eV_and_atom": 0.395}, "TASK": {"rho_lambda_1e-16_ohm_m2": {"along a": 31.4, "along c": 6.09, "mean": 13.2}, "ballistic_conductance_1e15_S_m2": {"(0001)": 0.918, "(10-10)": 0.333, "(11-20)": 0.337, "(10-11)": 0.714, "mean over all planes": 0.57}, "area_of_both_spins_per_A2": 23.2, "mean_speed_1e5_m_s": 7.49, "states_per_eV_and_atom": 0.401}, "HSE06": {"rho_lambda_1e-16_ohm_m2": {"along a": 33.2, "along c": 6.15, "mean": 13.5}, "ballistic_conductance_1e15_S_m2": {"(0001)": 0.913, "(10-10)": 0.332, "(11-20)": 0.33, "(10-11)": 0.699, "mean over all planes": 0.557}, "area_of_both_spins_per_A2": 22.7, "mean_speed_1e5_m_s": 9.68, "states_per_eV_and_atom": 0.304}}, "mean_rho_lambda": {"range_across_methods_as_percent_of_their_mean": 5.7, "over_copper's_in_the_same_functional": {"r²SCAN": 2.02, "PBEsol": 1.99, "RPBE": 1.98, "r²SCAN with spin–orbit coupling": 2.03, "LAK": 2.08, "TASK": 2.0, "HSE06": 2.05}}, "sheets_in_r²SCAN_at_0_K_with_at_least_1_percent_of_the_area": [{"copies": 1, "form": "open", "percent_of_the_area": 41.0, "mean_speed_1e5_m_s": 7.52}, {"copies": 1, "form": "open", "percent_of_the_area": 27.0, "mean_speed_1e5_m_s": 8.97}, {"copies": 2, "form": "open", "percent_of_the_area": 31.0, "mean_speed_1e5_m_s": 5.45}, {"copies": 1, "form": "closed, around electrons", "percent_of_the_area": 1.3, "mean_speed_1e5_m_s": 4.98}], "percent_of_the_projected_states_within_0.1_eV_of_the_Fermi_level_in_r²SCAN": {"Ni s": 2, "Ni p": 1, "Ni d": 57, "In s": 3, "In p": 36}, "notes_on_the_results": {"doubts": ["In HSE06 the program warned of a possible lower state, with a gap or unpaired spins, though true metals can get that warning too. A search of the primitive cell found one 15 meV an atom lower, with moments of up to 0.63 µB. All other HSE06 values here are of the higher state. In HSE06 the lower one's mean ρλ is 15e-16 Ω m², or 1.12 times the higher one's. Hybrids tend to overstate metals' magnetism, and no finer mesh was tried, so the real crystal may have no such state."]}, "run_times": ["r²SCAN relaxation of the crystal, with a search for lower electronic states, in the DFT code (6 atoms): 85 s on 32 vCPUs (AMD EPYC 9755).", "PBEsol relaxation of the crystal, with a search for lower electronic states, in the DFT code (6 atoms): 50 s on 32 vCPUs (AMD EPYC 9755).", "RPBE relaxation of the crystal, with a search for lower electronic states, in the DFT code (6 atoms): 34 s on 32 vCPUs (AMD EPYC).", "r²SCAN Fermi surface, in the DFT code (6 atoms): 13 s on 16 vCPUs (AMD EPYC).", "PBEsol Fermi surface, in the DFT code (6 atoms): 12 s on 16 vCPUs (AMD EPYC 9755).", "RPBE Fermi surface, in the DFT code (6 atoms): 41 s on 16 vCPUs (Intel Xeon).", "r²SCAN with spin–orbit coupling Fermi surface, in the DFT code (6 atoms): 36 s on 16 vCPUs (Intel Xeon).", "LAK Fermi surface, in the DFT code (6 atoms): 14 s on 16 vCPUs (Intel Xeon 6975P-C).", "TASK Fermi surface, in the DFT code (6 atoms): 9 s on 16 vCPUs (AMD EPYC).", "HSE06 Fermi surface, in the DFT code (6 atoms): 24 s on 16 vCPUs (AMD EPYC).", "HSE06 Fermi surface after a search for lower electronic states, in the DFT code (6 atoms): 608 s on 16 vCPUs (AMD EPYC)."]}